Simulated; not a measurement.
{"formula": "Y3HfNi8", "space_group": "R3m", "property": "plasma frequency and Fermi velocity", "method": {"name": "r²SCAN", "program": "The DFT code and BoltzTraP2 26.3.1", "known_error": "In our tests on 28 metals, its plasma frequencies missed the measured ones by 13% in the median and were mostly too high, most of all in the magnets Fe and FeSn, at 1.7 and 2.6 times the measured."}, "notes": ["BoltzTraP2 interpolated the bands from 826 irreducible k-points. The sums over the Fermi surface are at 300 K, without spin–orbit coupling. The plasma frequency is Drude's, unscreened. All electrons are taken to have one mean free path λ, which isn't calculated. Correlations that make electrons heavier are left out."], "values": {"plasma_frequency_eV": 2.71, "rms_fermi_velocity_1e5_m_per_s": 2.69, "resistivity_times_mean_free_path_1e-16_ohm_m2": 19.2, "lowest_plasma_frequency_eV": 2.48, "highest_plasma_frequency_eV": 2.82, "resistivity_times_mean_free_path_along_best_axis_1e-16_ohm_m2": 17.9, "resistivity_times_mean_free_path_along_worst_axis_1e-16_ohm_m2": 22.3}, "structure": {"cell": {"a": 4.986, "c": 24.463}, "sites": [["Y", "3a", 0, 0, 0], ["Y", "3a", 0, 0, 0.1257], ["Y", "3a", 0, 0, 0.5007], ["Hf", "3a", 0, 0, 0.6247], ["Ni", "3a", 0, 0, 0.3126], ["Ni", "3a", 0, 0, 0.8125], ["Ni", "9b", 0.1656, 0.8344, 0.8985], ["Ni", "9b", 0.1688, 0.8312, 0.3937]], "relaxed_in": "r²SCAN", "starting_structure": "a guess, made by putting other elements into a known structure and scaling its cell"}, "ground_state": {"method": "r²SCAN", "program": "dft", "energy_above_hull_meV_per_atom": 52, "magnetic_order": "none"}, "notes_on_the_results": {"notes": ["The plasma frequency is 2.82 eV in the ab plane and 2.48 along c, with a root mean square of 2.71. On their own k-mesh, these sums have 0.57 states per eV and atom at the Fermi level.", "The resistivity times λ is 17.9 × 10⁻¹⁶ Ω m² in the ab plane and 22.3 along c, with a harmonic mean of 19.2."]}, "run_times": {"this_property": ["r²SCAN single point with band energies (12 atoms, 256 k-points, bands at 58 k-points): 64 s on 4 vCPUs (Intel Xeon).", "r²SCAN single point with band energies, 6 runs (12 atoms, 256 k-points): from 23 s (bands at 396 k-points) to 83 s (bands at 826 k-points) on 16 vCPUs, summing to 4.9 min.", "BoltzTraP2, band interpolation and Boltzmann transport, 4 runs (12 atoms, 11 bands): from 6 s (58 irreducible k-points) to 10 s (826 irreducible k-points) on 4 vCPUs (AMD EPYC), summing to 29 s.", "Together these used 85 vCPU-minutes."]}}